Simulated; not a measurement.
{"property": "local vibrational modes of a defect", "host": "monoclinic ZrO₂", "formula": "ZrO2", "defect": "N on a site of O paired with Sc on a site of Zr", "symbol": "N_O–Sc_Zr", "charge": "+1", "space_group_of_the_host": "P2_1/c", "series": ["Local modes of N on a site of O paired with another defect, in monoclinic ZrO₂", "Local modes of N_O–Sc_Zr in monoclinic ZrO₂, by charge", "Local modes of N_O–Sc_Zr(+1) across hosts"], "method": "Every value is calculated by DFT, and not measured, in the plane-wave PAW program VASP 6.6.1, and is in the meta-GGA r²SCAN unless it's under another method's name. The cell has 72 sites, on the lattice of r²SCAN in our DFT code, with one mean-value k-point, a cutoff of 500 eV and the PAW files N_GW_new, O_GW_new, Sc_sv_GW and Zr_sv_GW. Its charge has a uniform background, and its forces no correction for that. Each run began with a rough one in PBEsol, from neutral atoms, whose mismatch in charge can set off a BRMIX warning there. The form and spin that it starts from were the lowest at this charge in HSE06, in a search of many sites, shapes and spins in our DFT code, on an earlier build, in which this charge is stable for some Fermi levels. That leaves out states whose carrier spreads into the host's bands. Such a search misses a lower form in about 4% of cases. r²SCAN relaxed that start, and moved the light atom (N#1) by ±0.02 Å along three axes. The other force constants began as the perfect supercell's in r²SCAN, with guessed springs for new bonds. Those that a local mode needs were then calculated, by further moves along it, until at least 95% of it lay along calculated moves. That analysis is by our own code. To compare methods, the screened hybrid HSE06 and the GGAs PBEsol and RPBE were each set to relax the defect in that cell, and to move it there along the highest of those modes, up to three (only the highest of a degenerate set), allowing for a small change in their shape. All keep that one lattice. Each method's own would change its values. There is no dispersion term, spin–orbit coupling, temperature or zero-point expansion of the lattice.", "lab_check": "For modes of heavier atoms, r²SCAN passed a check against 45 measured lines in semiconductors, with none in an oxide. It found no mode for one. Its harmonic values of the rest were 2.0% off on average and 9% at worst, and its changes between defects in one host were 8% off, with the right sign in 269 of the 270 that were over 3%. HSE06 was about 2% off, and PBEsol and RPBE 3 to 4% too low. Over both H and heavier atoms, 45 isotope shifts were 4.6% off. Most of the measured lines were read in abstracts, reviews and tables, and no mode in a gap of the host's bands was among them.", "known_error": "In 95 defects in oxides, nitrides and other crystals with wide gaps, a cell of about twice this size changed local modes by 0.5% on average and 2.6% at most, but for one that relaxed otherwise. A 2×2×2 k-mesh changed those of about 120 defects by 0.2% on average and 3% at most. Harder PAW files at 950 eV changed 115 defects' modes by 0.5% on average and 7% at most. Moving every atom changed three defects' by at most 0.2%. A mode near a band's edge can count as local in one cell and not in another, and one can be missed if it's weakly localised, above all in a gap, or if it lies mostly on a displaced neighbour. Under 1,000 cm⁻¹ HSE06's values, which come from its forces, are now and then rough. ", "definitions": "A local mode here lies outside the perfect crystal's phonon bands (over 1% above their top, or in a gap and 2.5% clear of them), and has at least 30% of its kinetic energy on the light atoms and their neighbours. The defect's other atoms may have modes of their own, which are given apart, and only where they were calculated and lie over 2% above the bands. The point group is that of the atoms within about 3 Å of the defect, to 0.05 Å. Modes that it makes degenerate are given as one, at their mean, since the cell's shape and its k-points can split them, and can lower the point group too. Wavenumbers are harmonic unless they're called anharmonic, and are for each element's commonest isotope. Whether a mode shows in infrared absorption or Raman scattering isn't calculated. A light atom's force constants and own wavenumbers are with every other atom held, along its three principal axes, and aren't lines of a spectrum. Its quartiles are those of the wavenumbers among which its kinetic energy along that axis is shared once all atoms move. Inside the host's bands these are rough, since they rest mostly on the perfect crystal's force constants, and are no sharp lines. A small v is a vacancy.", "structure_in_r²SCAN": {"shape": "One N lies 0.85 Å from a 3-fold site of O, with 1 O at 1.39 Å, 1 Sc at 2.13 Å and 1 Zr at 2.25 Å. One Sc lies on a 7-fold site of Zr, with 6 O at 2.06 to 2.27 Å and 1 N at 2.13 Å. Those two atoms are 2.13 Å apart.", "point_group": "C1", "atoms_Å": {"N#1": "0.000 0.000 0.000", "O#2": "0.145 -0.404 -1.325", "Sc#3": "1.330 -1.655 0.155", "Zr#4": "-1.849 1.184 0.476"}, "largest_force_left_eV/Å": 0.008}, "electrons_in_r²SCAN": {"net_spin_μB": 1, "moments_in_the_atoms'_spheres_μB": {"N#1": 0.58, "O#2": 0.1}, "least_gap_within_one_spin_at_the_k_point_eV": 1.82, "energies_of_other_net_spins_above_it_unrelaxed_eV": {"3 μB": 3.56}}, "top_of_the_host's_phonon_bands_in_r²SCAN": "806 cm⁻¹, from the force constants of a perfect cell of 144 sites. Those lack the long-range field of the longest longitudinal optical waves, which may lie higher, or in a gap. Without that field a gap among the optical bands can also close, and a mode in it then isn't listed.", "local_modes": [{"r²SCAN_wavenumber_cm⁻¹": 983, "degeneracy": 1, "lies": "22% above the host's phonon bands", "motion": "It mainly stretches O#2–N#1.", "shares_of_its_kinetic_energy": {"N#1": 0.55, "O#2": 0.44}, "moves_for_a_longest_of_1": {"N#1": "-0.19 0.38 0.91", "O#2": "0.07 -0.23 -0.80"}, "changes_of_bonds_with_those_moves": {"N#1–O#2": 1.83, "N#1–Sc#3": 0.36, "N#1–Zr#4": -0.57}, "isotopes_in_r²SCAN": [{"change": "¹⁵N in place of ¹⁴N at N#1", "wavenumber_cm⁻¹": 965, "shift_cm⁻¹": -18.1}, {"change": "¹⁸O in place of ¹⁶O at O#2", "wavenumber_cm⁻¹": 959, "shift_cm⁻¹": -24.3}], "by_method_cm⁻¹": {"r²SCAN": 983, "HSE06": 1052, "PBEsol": 1005, "RPBE": 969}, "methods'_range_as_%_of_their_mean": 8.3}], "light_atoms_in_r²SCAN": [{"atom": "N#1", "neighbours_Å": {"O#2": 1.393, "Sc#3": 2.129, "Zr#4": 2.246}, "principal_axes": [{"axis": "-0.29 0.47 0.83", "force_constant_eV/Å²": 29.7, "own_wavenumber_cm⁻¹": 759, "quartiles_cm⁻¹": [250, 980, 980]}, {"axis": "-0.75 0.43 -0.50", "force_constant_eV/Å²": 14.8, "own_wavenumber_cm⁻¹": 536, "quartiles_cm⁻¹": [450, 580, 590]}, {"axis": "0.60 0.77 -0.23", "force_constant_eV/Å²": 5.06, "own_wavenumber_cm⁻¹": 313, "quartiles_cm⁻¹": [250, 280, 350]}]}], "bonds_by_method_Å": {"N#1–O#2": {"r²SCAN": 1.393, "HSE06": 1.375, "PBEsol": 1.379, "RPBE": 1.396}}, "host_crystal": {"primitive_cell_Å": ["5.1534 0.0000 -0.0098", "0.0000 5.2249 0.0000", "-0.8617 0.0000 5.2606"], "supercell_matrices": {"72 sites": [[-1, 1, 1], [-1, -1, 1], [1, 0, 2]]}}, "run_times": ["r²SCAN relaxation, force constants and local modes, in VASP, in the small cell (72 atoms): 4,173 s on 16 vCPUs (Intel Xeon).", "HSE06 relaxation and displacements, in VASP, in the small cell (72 atoms): 5,194 s on 32 vCPUs (AMD EPYC).", "PBEsol relaxation and displacements, in VASP, in the small cell (72 atoms): 1,207 s on 16 vCPUs (Intel Xeon).", "RPBE relaxation and displacements, in VASP, in the small cell (72 atoms): 740 s on 16 vCPUs (AMD EPYC).", "r²SCAN single point at another spin, in VASP, in the small cell (72 atoms): 311 s on 16 vCPUs (AMD EPYC)."]}